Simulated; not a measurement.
{"material": "Pna2₁ BeSiN₂(100) on P2₁ Te₂O₅(10-1)", "family": "junctions of semiconductors and insulators", "design": {"substrate": "Te2O5", "film": "BeSiN2", "fit": 1}, "method": "One abrupt interface between two stoichiometric slabs in vacuum, at 0 K, with the film strained to the substrate. Indices are on the axes of each space group's standard setting. Each crystal was relaxed beforehand in r²SCAN+rVV10 in VASP. The learned potential PET-MAD ranked its faces and endings, and with D3 chose the arrangement, and but for magnetic metals and some other magnets set the film's thinning and inner displacements and each slab's far face, which DFT holds as they are. r²SCAN+rVV10 in our DFT code (PAW, 480 eV, dipole correction) relaxed up to 6 Å on each side of the interface, and the same atoms of each slab alone, for up to three pairs of endings. The values are those of the pair with the highest work of separation less the cost of its two cuts, which is the potential's less what the bare slabs gain in DFT. Band edges are those of the unstrained bulk crystals in HSE06, plus any spin–orbit shift from r²SCAN in VASP, lined up by the atoms' potentials in each slab's middle, and followed to the interface along any field there.", "check_against_measurements": {"summary": "The valence offsets were compared with published measurements on 103 pairs, whatever face was measured, and the conduction offsets on 40, many of them derived from measured gaps. They were 0.91 and 0.93 eV off (root mean square). Half of the valence offsets were within 0.38 eV, but 19 missed by over 1 eV, and the worst by 3.9 eV. Sorted afterwards, those with a face that is said to be made neutral by a partly filled plane, or with a warning of a field, did no better than predicting no change, and those with a gap of over 6 eV were about 1.2 eV off. The work and the dipole are unchecked. About a fifth of the library was added after this comparison: most of its magnets, ordered alloys and semimetals, every crystal of over 24 atoms, and those with Pr, Nd or a noble gas.", "properties": {"valence offset": {"bar": "missed, with a mean error in a change of 0.92 eV, against a bar of 0.35 and 1.76 for predicting no change", "least_change_taken_as_resolved": "0.95 eV"}, "conduction offset": {"bar": "missed, with a mean error in a change of 0.70 eV, against a bar of 0.35 and 1.42 for predicting no change", "least_change_taken_as_resolved": "0.95 eV"}}}, "warnings": ["Nothing tests how far the two crystals would react in time, or whether this interface could be grown. Other faces, endings or oxygen contents can give very different values."], "caution": "Some of these results are doubtful; see the notes after them.", "substrate": {"formula": "Te2O5", "space_group": "P2_1", "lattice_lengths_A": [5.371, 4.681, 7.903], "face": "(10-1)", "cells_in_the_ending": 1, "outer_planes_before_relaxing": "O₂, Te₂ at 0.9 Å, O₂ at 1.5 Å, O at 1.9 Å", "on_the_relaxed_bare_face": "each element's outermost atom lies at a depth of 0.0 Å for O and 1.1 Å for Te", "hse06_gap_eV": 3.33, "r2scan_rvv10_gap_without_spin_orbit_coupling_eV": 2.56, "spin_orbit_coupling_included": true, "bare_ionisation_energy_eV": 8.48, "bare_electron_affinity_eV": 5.14}, "film": {"formula": "BeSiN2", "space_group": "Pna2_1", "lattice_lengths_A": [4.969, 5.739, 4.672], "face": "(100)", "cells_in_the_ending": 1, "outer_planes_before_relaxing": "BeSiN₂, BeSiN₂ at 0.8 Å, BeSiN₂ at 2.5 Å", "on_the_relaxed_bare_face": "each element's outermost atom lies at a depth of 0.0 Å for N, 0.2 Å for Be and 0.2 Å for Si", "note": "The lattice lengths are the unstrained crystal's, and the bare levels the strained film's.", "hse06_gap_eV": 6.5, "r2scan_rvv10_gap_without_spin_orbit_coupling_eV": 5.76, "spin_orbit_coupling_included": false, "bare_ionisation_energy_eV": 7.53, "bare_electron_affinity_eV": 1.03}, "fit": "3 cells of BeSiN₂(100) on 2 of Te₂O₅(10-1), with [001] along [010], in 77.8 Å² and 280 atoms; the film is strained by +0.2% and −3.5% in the plane and +0.8% along its normal", "values": {"valence_offset_eV": 0.72, "conduction_offset_eV": 3.89, "work_of_separation_J_per_m2": 2.63, "shortest_distance_across_A": 1.6, "interface_dipole_eV": -0.22, "alignment": "staggered (type II), with the lower conduction edge in Te₂O₅ and the higher valence edge in BeSiN₂"}, "standard_errors": {}, "definitions": {"valence_offset_eV": "The film's valence edge less the substrate's.", "conduction_offset_eV": "The film's conduction edge less the substrate's.", "work_of_separation_J_per_m2": "The energy to part the interface into two relaxed slabs, with the film still strained.", "shortest_distance_across_A": "The shortest distance between an atom of the substrate and one of the film.", "interface_dipole_eV": "How far joining raises the film's levels against the substrate's, from where a common vacuum level puts them."}, "search": ["the learned potential PET-MAD, with D3's dispersion, relaxed 32 placings, and has a work of separation of 2.79 J/m² for this one", "Te₂O₅ ends, before relaxing and in one cell of its face, in O₂, Te₂ at 0.9 Å, O₂ at 1.5 Å, O at 1.9 Å", "BeSiN₂ ends, before relaxing and in one cell of its face, in BeSiN₂, BeSiN₂ at 0.8 Å, BeSiN₂ at 2.5 Å"], "other_endings": [], "bonding": "shortest distance across 1.60 Å (Be–O, the film's atom first); contacts within 1.17 times their covalent radii and 0.7 Å of both atoms' shortest: Be–O 2.6 per nm² at 1.60–1.85 Å, Si–O 3.9 per nm² at 1.65–1.66 Å, N–Te 5.1 per nm² at 2.13–2.45 Å, Be–Te 1.3 per nm² at 2.74 Å", "structure": {"cell_A": [[4.681, 0.0, 0.0], [0.0, 16.622, 0.0], [0.0, 0.0, 50.4]], "symbols": "O O Te Te O O O O O O Te Te O O O O Te Te O O O O O O Te Te O O O O Te Te O O O O O O Te Te O O O O Te Te O O O O O O Te Te O O O O Te Te O O O O O O Te Te O O O O Te Te O O O O O O Te Te O O O O Te Te O O O O O O Te Te O O O O Te Te O O O O O O Te Te O O N Si Be N N Be Si N Si N Be N N Be Si N Si N Be N N Be Si N N Si Be N N Be Si N Si N Be N N Be Si N Si N Be N N Be Si N Si N Be N N Be Si N N Si Be N N Be Si N Si N Be N N Be Si N Si N Be N N Be Si N N Si Be N N Be Si N Si N Be N N Be Si N Si N Be N N Be Si N Si N Be N N Be Si N N Si Be N N Be Si N Si N Be N N Be Si N Si N Be N N Be Si N N Si Be N N Be Si N Si N Be N N Be Si N Si N Be N N Be Si N Si N Be N N Be Si N", "substrate_atoms": 112, "positions_from_the_learned_potential_A": [[3.31, 6.88, 7.48], [3.76, 1.36, 6.97], [4.58, 5.4, 8.07], [4.17, 0.16, 8.22], [1.59, 4.6, 8.72], [0.83, 7.08, 8.52], [0.82, 1.36, 9.05], [3.15, 0.05, 9.83], [2.86, 2.75, 10.02], [3.94, 5.28, 9.92], [1.85, 1.22, 10.66], [2.27, 4.51, 10.58], [0.98, 8.0, 11.3], [0.74, 2.59, 11.52], [3.05, 1.17, 12.21], [3.36, 4.06, 12.36], [0.01, 7.54, 13.05], [4.18, 2.54, 13.08], [1.65, 6.9, 13.67], [0.44, 0.98, 13.68], [0.71, 3.64, 14.05], [3.05, 2.31, 14.63], [2.78, 4.97, 15.0], [3.99, 7.37, 15.0], [1.84, 3.42, 15.59], [2.35, 6.72, 15.62], [0.98, 1.9, 16.25], [0.72, 4.74, 16.49], [3.06, 3.34, 17.11], [3.33, 6.19, 17.36], [0.01, 1.36, 17.98], [4.18, 4.67, 18.01], [1.65, 0.72, 18.6], [0.44, 3.12, 18.61], [0.71, 5.78, 18.98], [3.05, 4.44, 19.56], [2.78, 7.1, 19.93], [3.99, 1.19, 19.93], [1.84, 5.55, 20.52], [2.35, 0.55, 20.55], [0.97, 4.02, 21.18], [0.7, 6.88, 21.41], [3.05, 5.45, 22.08], [3.3, 0.01, 22.32], [0.05, 3.47, 22.93], [4.18, 6.8, 22.95], [1.73, 2.8, 23.49], [0.47, 5.26, 23.6], [0.78, 8.01, 23.77], [2.99, 6.53, 24.54], [2.94, 0.86, 24.95], [4.1, 3.25, 24.9], [1.9, 7.9, 25.32], [2.36, 2.68, 25.46], [0.51, 6.84, 26.08], [0.72, 1.13, 26.14], [3.31, 15.19, 7.48], [3.76, 9.67, 6.97], [4.58, 13.71, 8.07], [4.17, 8.47, 8.22], [1.59, 12.91, 8.72], [0.83, 15.39, 8.52], [0.82, 9.67, 9.05], [3.15, 8.36, 9.83], [2.86, 11.06, 10.02], [3.94, 13.59, 9.92], [1.85, 9.53, 10.66], [2.27, 12.82, 10.58], [0.98, 16.31, 11.3], [0.74, 10.91, 11.52], [3.05, 9.49, 12.21], [3.36, 12.37, 12.36], [0.01, 15.85, 13.05], [4.18, 10.85, 13.08], [1.65, 15.21, 13.67], [0.44, 9.3, 13.68], [0.71, 11.96, 14.05], [3.05, 10.62, 14.63], [2.78, 13.28, 15.0], [3.99, 15.68, 15.0], [1.84, 11.73, 15.59], [2.35, 15.04, 15.62], [0.98, 10.21, 16.25], [0.72, 13.05, 16.49], [3.06, 11.66, 17.11], [3.33, 14.5, 17.36], [0.01, 9.67, 17.98], [4.18, 12.98, 18.01], [1.65, 9.03, 18.6], [0.44, 11.43, 18.61], [0.71, 14.09, 18.98], [3.05, 12.75, 19.56], [2.78, 15.41, 19.93], [3.99, 9.5, 19.93], [1.84, 13.86, 20.52], [2.35, 8.86, 20.55], [0.98, 12.24, 21.17], [0.68, 15.12, 21.45], [3.05, 13.75, 22.07], [3.28, 8.32, 22.32], [0.08, 11.82, 22.84], [4.16, 15.13, 23.03], [1.54, 11.04, 23.65], [0.41, 13.53, 23.64], [0.79, 16.27, 23.85], [2.95, 14.81, 24.55], [3.11, 9.24, 24.94], [0.51, 12.13, 26.1], [1.84, 16.04, 25.54], [2.23, 11.02, 25.81], [0.4, 15.06, 26.12], [0.86, 9.57, 26.06], [0.61, 5.72, 43.43], [2.18, 8.53, 43.18], [2.14, 5.75, 43.19], [0.56, 8.52, 43.41], [2.94, 7.12, 42.73], [4.66, 9.95, 42.75], [0.01, 7.06, 42.7], [2.91, 9.92, 42.58], [2.3, 9.93, 40.91], [0.53, 7.15, 40.97], [2.27, 7.14, 40.84], [0.58, 9.92, 40.89], [2.92, 5.77, 40.1], [4.66, 8.53, 40.12], [4.67, 5.77, 40.09], [2.89, 8.54, 40.08], [2.31, 8.54, 38.45], [0.54, 5.78, 38.46], [2.31, 5.77, 38.43], [0.56, 8.53, 38.43], [2.9, 7.16, 37.6], [4.65, 9.93, 37.6], [4.65, 7.15, 37.58], [2.88, 9.92, 37.57], [0.54, 7.15, 35.95], [2.31, 9.92, 35.94], [2.31, 7.16, 35.92], [0.56, 9.93, 35.92], [2.9, 5.76, 35.09], [4.65, 8.54, 35.1], [4.65, 5.77, 35.08], [2.88, 8.55, 35.07], [2.31, 8.54, 33.44], [0.54, 5.78, 33.44], [2.31, 5.77, 33.41], [0.56, 8.53, 33.42], [2.9, 7.16, 32.59], [4.65, 9.93, 32.59], [4.65, 7.15, 32.57], [2.88, 9.92, 32.56], [2.31, 9.92, 30.94], [0.54, 7.15, 30.95], [2.31, 7.16, 30.89], [0.57, 9.91, 30.95], [2.9, 5.79, 30.1], [4.65, 8.53, 30.1], [4.63, 5.77, 30.1], [2.88, 8.56, 30.04], [2.3, 8.64, 28.39], [0.52, 5.76, 28.46], [2.27, 5.74, 28.24], [0.55, 8.49, 28.43], [2.87, 7.26, 27.47], [4.65, 9.89, 27.66], [4.61, 7.11, 27.59], [2.95, 10.04, 27.64], [0.61, 0.17, 43.43], [2.18, 2.99, 43.18], [2.14, 0.2, 43.19], [0.56, 2.98, 43.41], [2.94, 1.58, 42.73], [4.66, 4.41, 42.75], [0.01, 1.52, 42.7], [2.91, 4.38, 42.58], [2.3, 4.39, 40.91], [0.53, 1.61, 40.97], [2.27, 1.6, 40.84], [0.58, 4.38, 40.89], [2.92, 0.23, 40.1], [4.66, 2.99, 40.12], [4.67, 0.23, 40.09], [2.89, 3.0, 40.08], [2.31, 3.0, 38.45], [0.54, 0.24, 38.46], [2.31, 0.23, 38.43], [0.56, 2.99, 38.43], [2.9, 1.62, 37.6], [4.65, 4.39, 37.6], [4.65, 1.61, 37.58], [2.88, 4.38, 37.57], [0.54, 1.6, 35.95], [2.31, 4.38, 35.94], [2.31, 1.62, 35.92], [0.56, 4.39, 35.92], [2.9, 0.22, 35.09], [4.65, 3.0, 35.1], [4.65, 0.23, 35.08], [2.88, 3.01, 35.07], [2.31, 3.0, 33.44], [0.54, 0.24, 33.44], [2.31, 0.23, 33.41], [0.56, 2.99, 33.42], [2.9, 1.62, 32.59], [4.65, 4.39, 32.59], [4.65, 1.61, 32.57], [2.88, 4.38, 32.56], [2.31, 4.39, 30.93], [0.54, 1.6, 30.95], [2.31, 1.62, 30.91], [0.57, 4.38, 30.92], [2.9, 0.23, 30.1], [4.65, 2.97, 30.12], [4.64, 0.2, 30.1], [2.89, 3.0, 30.09], [2.38, 3.06, 28.42], [0.55, 0.16, 28.5], [2.32, 0.25, 28.4], [0.63, 2.96, 28.34], [3.0, 1.66, 27.62], [4.51, 4.35, 27.88], [0.03, 1.51, 27.59], [2.95, 4.41, 27.6], [0.61, 11.26, 43.43], [2.18, 14.07, 43.18], [2.14, 11.29, 43.19], [0.56, 14.06, 43.41], [2.94, 12.66, 42.73], [4.66, 15.49, 42.75], [0.01, 12.6, 42.7], [2.91, 15.46, 42.58], [2.3, 15.47, 40.91], [0.53, 12.69, 40.97], [2.27, 12.68, 40.84], [0.58, 15.46, 40.89], [2.92, 11.31, 40.1], [4.66, 14.07, 40.12], [4.67, 11.31, 40.09], [2.89, 14.08, 40.08], [2.31, 14.08, 38.45], [0.54, 11.32, 38.46], [2.31, 11.31, 38.43], [0.56, 14.07, 38.43], [2.9, 12.7, 37.6], [4.65, 15.47, 37.6], [4.65, 12.69, 37.58], [2.88, 15.46, 37.57], [0.54, 12.69, 35.95], [2.31, 15.46, 35.94], [2.31, 12.7, 35.92], [0.56, 15.47, 35.92], [2.9, 11.3, 35.09], [4.65, 14.08, 35.1], [4.65, 11.31, 35.08], [2.88, 14.09, 35.07], [2.31, 14.08, 33.44], [0.54, 11.32, 33.44], [2.31, 11.31, 33.41], [0.56, 14.07, 33.42], [2.9, 12.7, 32.59], [4.65, 15.47, 32.59], [4.65, 12.69, 32.57], [2.88, 15.46, 32.56], [2.3, 15.46, 30.92], [0.55, 12.69, 30.96], [2.31, 12.72, 30.9], [0.56, 15.45, 30.94], [2.92, 11.32, 30.17], [4.64, 14.06, 30.07], [4.66, 11.3, 30.11], [2.87, 14.12, 30.0], [2.28, 14.1, 28.31], [0.59, 11.26, 28.52], [2.36, 11.35, 28.54], [0.54, 14.0, 28.42], [2.94, 12.67, 27.64], [4.57, 15.38, 27.59], [4.65, 12.59, 27.58], [2.82, 15.54, 27.45]], "relaxed_positions_A": [[3.31, 6.88, 7.48], [3.76, 1.36, 6.97], [4.58, 5.4, 8.07], [4.17, 0.16, 8.22], [1.59, 4.6, 8.72], [0.83, 7.08, 8.52], [0.82, 1.36, 9.05], [3.15, 0.05, 9.83], [2.86, 2.75, 10.02], [3.94, 5.28, 9.92], [1.85, 1.22, 10.66], [2.27, 4.51, 10.58], [0.98, 8.0, 11.3], [0.74, 2.59, 11.52], [3.05, 1.17, 12.21], [3.36, 4.06, 12.36], [0.01, 7.54, 13.05], [4.18, 2.54, 13.08], [1.65, 6.9, 13.67], [0.44, 0.98, 13.68], [0.71, 3.64, 14.05], [3.05, 2.31, 14.63], [2.78, 4.97, 15.0], [3.99, 7.37, 15.0], [1.84, 3.42, 15.59], [2.35, 6.72, 15.62], [0.98, 1.9, 16.25], [0.72, 4.74, 16.49], [3.06, 3.34, 17.11], [3.33, 6.19, 17.36], [0.01, 1.36, 17.98], [4.18, 4.67, 18.01], [1.65, 0.72, 18.6], [0.44, 3.12, 18.61], [0.71, 5.78, 18.98], [3.05, 4.44, 19.56], [2.78, 7.1, 19.93], [3.99, 1.19, 19.93], [1.84, 5.55, 20.52], [2.35, 0.55, 20.55], [0.98, 4.03, 21.16], [0.7, 6.87, 21.4], [3.06, 5.47, 22.05], [3.31, 0.0, 22.28], [0.04, 3.46, 22.93], [4.18, 6.8, 22.94], [1.72, 2.8, 23.45], [0.44, 5.25, 23.58], [0.78, 7.99, 23.75], [2.98, 6.53, 24.49], [2.92, 0.85, 24.9], [4.1, 3.23, 24.86], [1.9, 7.88, 25.31], [2.36, 2.67, 25.44], [0.52, 6.82, 26.05], [0.73, 1.12, 26.1], [3.31, 15.19, 7.48], [3.76, 9.67, 6.97], [4.58, 13.71, 8.07], [4.17, 8.47, 8.22], [1.59, 12.91, 8.72], [0.83, 15.39, 8.52], [0.82, 9.67, 9.05], [3.15, 8.36, 9.83], [2.86, 11.06, 10.02], [3.94, 13.59, 9.92], [1.85, 9.53, 10.66], [2.27, 12.82, 10.58], [0.98, 16.31, 11.3], [0.74, 10.91, 11.52], [3.05, 9.49, 12.21], [3.36, 12.37, 12.36], [0.01, 15.85, 13.05], [4.18, 10.85, 13.08], [1.65, 15.21, 13.67], [0.44, 9.3, 13.68], [0.71, 11.96, 14.05], [3.05, 10.62, 14.63], [2.78, 13.28, 15.0], [3.99, 15.68, 15.0], [1.84, 11.73, 15.59], [2.35, 15.04, 15.62], [0.98, 10.21, 16.25], [0.72, 13.05, 16.49], [3.06, 11.66, 17.11], [3.33, 14.5, 17.36], [0.01, 9.67, 17.98], [4.18, 12.98, 18.01], [1.65, 9.03, 18.6], [0.44, 11.43, 18.61], [0.71, 14.09, 18.98], [3.05, 12.75, 19.56], [2.78, 15.41, 19.93], [3.99, 9.5, 19.93], [1.84, 13.86, 20.52], [2.35, 8.86, 20.55], [0.98, 12.26, 21.13], [0.68, 15.11, 21.43], [3.04, 13.76, 22.05], [3.3, 8.32, 22.29], [0.08, 11.81, 22.8], [4.16, 15.13, 23.02], [1.53, 11.03, 23.56], [0.38, 13.52, 23.61], [0.77, 16.26, 23.83], [2.93, 14.82, 24.5], [3.11, 9.21, 24.91], [0.54, 12.11, 26.09], [1.83, 16.04, 25.52], [2.25, 11.01, 25.83], [0.41, 15.05, 26.08], [0.87, 9.56, 26.03], [0.61, 5.71, 43.42], [2.18, 8.53, 43.17], [2.15, 5.74, 43.17], [0.57, 8.52, 43.4], [2.95, 7.12, 42.72], [4.66, 9.95, 42.74], [0.02, 7.06, 42.68], [2.91, 9.92, 42.57], [2.3, 9.93, 40.89], [0.54, 7.15, 40.96], [2.27, 7.14, 40.83], [0.59, 9.91, 40.88], [2.92, 5.77, 40.09], [4.67, 8.53, 40.11], [4.67, 5.77, 40.08], [2.89, 8.54, 40.07], [2.31, 8.54, 38.44], [0.55, 5.78, 38.44], [2.32, 5.76, 38.41], [0.57, 8.53, 38.42], [2.91, 7.16, 37.59], [4.66, 9.93, 37.59], [4.65, 7.15, 37.57], [2.89, 9.91, 37.56], [0.54, 7.14, 35.94], [2.31, 9.92, 35.93], [2.32, 7.16, 35.91], [0.57, 9.93, 35.91], [2.91, 5.76, 35.08], [4.66, 8.54, 35.09], [4.65, 5.77, 35.07], [2.89, 8.55, 35.06], [2.31, 8.54, 33.42], [0.55, 5.78, 33.43], [2.32, 5.76, 33.4], [0.57, 8.53, 33.41], [2.91, 7.16, 32.58], [4.66, 9.93, 32.58], [4.65, 7.15, 32.56], [2.89, 9.91, 32.55], [2.31, 9.92, 30.93], [0.55, 7.15, 30.93], [2.31, 7.16, 30.89], [0.57, 9.91, 30.92], [2.9, 5.79, 30.07], [4.65, 8.53, 30.08], [4.64, 5.77, 30.08], [2.88, 8.56, 30.01], [2.31, 8.63, 28.37], [0.52, 5.75, 28.44], [2.29, 5.73, 28.25], [0.56, 8.49, 28.39], [2.87, 7.27, 27.42], [4.67, 9.89, 27.63], [4.61, 7.1, 27.56], [2.95, 10.05, 27.6], [0.61, 0.17, 43.42], [2.18, 2.99, 43.17], [2.15, 0.2, 43.17], [0.57, 2.98, 43.4], [2.95, 1.58, 42.72], [4.66, 4.41, 42.74], [0.02, 1.52, 42.68], [2.91, 4.38, 42.57], [2.3, 4.39, 40.89], [0.54, 1.61, 40.96], [2.27, 1.6, 40.83], [0.59, 4.37, 40.88], [2.92, 0.23, 40.09], [4.67, 2.99, 40.11], [4.67, 0.23, 40.08], [2.89, 3.0, 40.07], [2.31, 3.0, 38.44], [0.55, 0.24, 38.44], [2.32, 0.22, 38.41], [0.57, 2.99, 38.42], [2.91, 1.62, 37.59], [4.66, 4.39, 37.59], [4.65, 1.61, 37.57], [2.89, 4.37, 37.56], [0.54, 1.6, 35.94], [2.31, 4.38, 35.93], [2.32, 1.61, 35.91], [0.57, 4.39, 35.91], [2.91, 0.22, 35.08], [4.66, 2.99, 35.09], [4.65, 0.23, 35.07], [2.89, 3.01, 35.06], [2.31, 3.0, 33.42], [0.55, 0.24, 33.43], [2.32, 0.22, 33.4], [0.57, 2.99, 33.41], [2.91, 1.62, 32.58], [4.66, 4.39, 32.58], [4.65, 1.61, 32.56], [2.89, 4.37, 32.55], [2.32, 4.39, 30.91], [0.55, 1.59, 30.92], [2.32, 1.61, 30.9], [0.57, 4.38, 30.89], [2.91, 0.23, 30.06], [4.66, 2.97, 30.09], [4.65, 0.2, 30.08], [2.9, 3.0, 30.07], [2.39, 3.06, 28.4], [0.55, 0.15, 28.46], [2.33, 0.24, 28.38], [0.63, 2.95, 28.31], [3.0, 1.66, 27.57], [4.53, 4.35, 27.83], [0.04, 1.5, 27.56], [2.96, 4.41, 27.58], [0.61, 11.25, 43.42], [2.18, 14.07, 43.17], [2.15, 11.28, 43.17], [0.57, 14.06, 43.4], [2.95, 12.66, 42.72], [4.66, 15.49, 42.74], [0.02, 12.6, 42.68], [2.91, 15.46, 42.57], [2.3, 15.47, 40.89], [0.54, 12.69, 40.96], [2.27, 12.68, 40.83], [0.59, 15.46, 40.88], [2.92, 11.31, 40.09], [4.67, 14.07, 40.11], [4.67, 11.31, 40.08], [2.89, 14.08, 40.07], [2.31, 14.08, 38.44], [0.55, 11.32, 38.44], [2.32, 11.31, 38.41], [0.57, 14.07, 38.42], [2.91, 12.7, 37.59], [4.66, 15.47, 37.59], [4.65, 12.69, 37.57], [2.89, 15.46, 37.56], [0.54, 12.68, 35.94], [2.31, 15.46, 35.93], [2.32, 12.7, 35.91], [0.57, 15.47, 35.91], [2.91, 11.3, 35.08], [4.66, 14.08, 35.09], [4.65, 11.31, 35.07], [2.89, 14.09, 35.06], [2.31, 14.08, 33.42], [0.55, 11.32, 33.43], [2.32, 11.31, 33.4], [0.57, 14.07, 33.41], [2.91, 12.7, 32.58], [4.66, 15.47, 32.58], [4.65, 12.69, 32.56], [2.89, 15.46, 32.55], [2.31, 15.45, 30.9], [0.55, 12.69, 30.94], [2.32, 12.72, 30.89], [0.56, 15.45, 30.92], [2.93, 11.31, 30.14], [4.65, 14.06, 30.05], [4.67, 11.3, 30.1], [2.88, 14.11, 29.97], [2.29, 14.1, 28.29], [0.6, 11.25, 28.5], [2.37, 11.35, 28.54], [0.55, 14.0, 28.38], [2.95, 12.66, 27.61], [4.58, 15.37, 27.56], [4.67, 12.58, 27.56], [2.82, 15.54, 27.41]], "largest_force_eV_per_A": 0.047}, "notes_on_the_results": {"warnings": ["Alone, the slab of BeSiN₂ has states deep in its gap, as a face that isn't fully reconstructed does. Its bare levels, the dipole and the work may therefore be far from a real surface's, and so may the line-up where the crystals hardly bond.", "The joined cell has rearranged, moving an atom of O in Te₂O₅ by 1.8 Å, and another search could end elsewhere.", "The crystals have begun to react or mix, and the values include that. These atoms have lost at least half of their shortest bonds to their own crystal, and are bonded to the other: 1 O of Te₂O₅ (from Te to Si)."]}, "run_times": ["structure search with the learned potential PET-MAD and D3 (280 atoms): 1,026 s on 16 vCPUs (AMD EPYC).", "r²SCAN+rVV10 potentials and edges of a bulk crystal in our DFT code, 2 runs (14 to 16 atoms): 6 to 13 s each on 16 vCPUs (AMD EPYC).", "HSE06 band edges of a bulk crystal in our DFT code, 2 runs (14 to 16 atoms): 7 to 17 s each on 16 vCPUs (AMD EPYC).", "r²SCAN+rVV10 relaxation of a slab in our DFT code, 3 runs (112 to 280 atoms): 234 to 1,291 s each on 16 vCPUs (Intel Xeon).", "r²SCAN+rVV10 single point of a slab in our DFT code, 3 runs (112 to 280 atoms): 92 to 415 s each on 16 vCPUs (Intel Xeon)."]}